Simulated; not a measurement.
{"series": "Adsorption of C2H6 on the Cl-ended (100) faces of Si and Ge", "what_changes": "the share of Ge", "about": "These values are gathered from the members' own records, and the series may have further members that aren't given here. A pair of members is compared in the methods that have both. The methods disagree on it if two put it in opposite orders, each by more than any stated margin, and it's otherwise too close to tell if one is within that margin. Signs are counted likewise. A percentage is null where the mean size is within the margin. Agreement between methods doesn't show that they're right.", "quantities": [{"quantity": "adsorption energy, in eV", "methods_and_checks": ["Plane-wave PAW DFT, with one adsorbate in a periodic slab's cell. A learned potential proposed the poses, r²SCAN+rVV10 relaxed the best, and the other functionals took its lowest structure, which they relaxed again on metals and left as it was elsewhere, so another form may be lower in them. Each value is for the lowest structure found in which the adsorbate stays whole, counted from the clean slab and the free adsorbate, and is negative for binding. A member that reacted in every start, or in effect in its lowest structure, is missing. Reactions weren't searched for and no barrier was calculated, so a member with no remark on a lower product may be only metastable too. Members can also differ in their cell, as each one's coverage shows, and unlike surfaces in their slab's thickness and in how fully they're ended."], "members": [{"member": "Si(100)-(2×1), with one Cl on each dimer atom", "note": "0.8 per nm²; no bond to the surface; its class is unchecked against measurements", "r²SCAN+rVV10": -0.17, "rev-vdW-DF2": -0.15, "RPBE-D3": -0.17, "HSE06-D3": -0.18, "ωB97M-V": -0.19}, {"member": "Si₀.₅Ge₀.₅(100)-(2×1), with one Cl on each dimer atom", "note": "0.8 per nm²; no bond to the surface; its class is unchecked against measurements", "r²SCAN+rVV10": -0.16, "rev-vdW-DF2": -0.15, "RPBE-D3": -0.16, "HSE06-D3": -0.18, "ωB97M-V": -0.18}, {"member": "Ge(100)-(2×1), with one Cl on each dimer atom", "note": "0.8 per nm²; no bond to the surface; its class is unchecked against measurements", "r²SCAN+rVV10": -0.17, "rev-vdW-DF2": -0.15, "RPBE-D3": -0.17, "HSE06-D3": -0.18, "ωB97M-V": -0.18}], "agreement": {"margin": 0.05, "all methods": {"on_each_member's_sign": {"agree": 3, "disagree": 0}, "on_each_pair's_order": {"agree": 0, "disagree": 0, "too_close_to_tell": 3}}, "rev-vdW-DF2 against r²SCAN+rVV10": {"on_each_member's_sign": {"agree": 3, "disagree": 0}, "on_each_pair's_order": {"agree": 0, "disagree": 0, "too_close_to_tell": 3}, "mean_difference": 0.0167, "mean_absolute_difference_as_percent_of_the_mean_size": 10.0, "mean_absolute_difference_in_changes_between_members_as_percent_of_their_mean_size": null}, "RPBE-D3 against r²SCAN+rVV10": {"on_each_member's_sign": {"agree": 3, "disagree": 0}, "on_each_pair's_order": {"agree": 0, "disagree": 0, "too_close_to_tell": 3}, "mean_difference": 0.0, "mean_absolute_difference_as_percent_of_the_mean_size": 0.0, "mean_absolute_difference_in_changes_between_members_as_percent_of_their_mean_size": null}, "HSE06-D3 against r²SCAN+rVV10": {"on_each_member's_sign": {"agree": 3, "disagree": 0}, "on_each_pair's_order": {"agree": 0, "disagree": 0, "too_close_to_tell": 3}, "mean_difference": -0.0133, "mean_absolute_difference_as_percent_of_the_mean_size": 8.0, "mean_absolute_difference_in_changes_between_members_as_percent_of_their_mean_size": null}, "ωB97M-V against r²SCAN+rVV10": {"on_each_member's_sign": {"agree": 3, "disagree": 0}, "on_each_pair's_order": {"agree": 0, "disagree": 0, "too_close_to_tell": 3}, "mean_difference": -0.0167, "mean_absolute_difference_as_percent_of_the_mean_size": 10.0, "mean_absolute_difference_in_changes_between_members_as_percent_of_their_mean_size": null}}}]}